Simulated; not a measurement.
{"material": "Pnnm FeSe₂(010) on F-43m InSb(100)", "family": "junctions of semiconductors and insulators", "design": {"substrate": "InSb", "film": "FeSe2", "fit": 1}, "method": "One abrupt interface between two stoichiometric slabs in vacuum, at 0 K, with the film strained to the substrate. Indices are on the axes of each space group's standard setting. Each crystal was relaxed beforehand in r²SCAN+rVV10 in VASP. The learned potential PET-MAD ranked its faces and endings, and with D3 chose the arrangement, and but for magnetic metals and some other magnets set the film's thinning and inner displacements and each slab's far face, which DFT holds as they are. r²SCAN+rVV10 in our DFT code (PAW, 480 eV, dipole correction) relaxed up to 6 Å on each side of the interface, and the same atoms of each slab alone, for up to three pairs of endings. The values are those of the pair with the highest work of separation less the cost of its two cuts, which is the potential's less what the bare slabs gain in DFT. That pair's bare substrate is then looked up in a table, made once beforehand, of the slabs that this library's calculations relaxed for the same cut of that face. The lowest in the same cell and on the same k-mesh is taken, unless one on another mesh, or in a smaller cell that tiles this one, is clearly lower. Any with more paired anions is passed over. The table's slab is run as it stands, in this cell and on this k-mesh, and here it's 0.19 J/m² lower than the search's own. So the work of separation, the substrate's bare levels and the dipole are that slab's. The bare film is the search's own, and may not be its lowest. The field that carries the joined cell's band edges to the interface is still fitted with the search's own slab. Band edges are those of the unstrained bulk crystals in HSE06, plus any spin–orbit shift, lined up by the atoms' potentials in each slab's middle, and followed to the interface along any field there. The spin–orbit shifts of InSb are HSE06's own, on that build. They're how far the whole zone's edges move, against the mean potential, when the coupling is turned on. The spin–orbit shifts of FeSe₂ are from r²SCAN in VASP.", "check_against_measurements": {"summary": "The valence offsets were compared with published measurements on 103 pairs, whatever face was measured, and the conduction offsets on 40, many of them derived from measured gaps. They were 0.91 and 0.93 eV off (root mean square). Half of the valence offsets were within 0.38 eV, but 19 missed by over 1 eV, and the worst by 3.9 eV. Sorted afterwards, those with a face that is said to be made neutral by a partly filled plane, or with a warning of a field, did no better than predicting no change, and those with a gap of over 6 eV were about 1.2 eV off. The work and the dipole are unchecked. About a fifth of the library was added after this comparison: most of its magnets, ordered alloys and semimetals, every crystal of over 24 atoms, and those with Pr, Nd or a noble gas.", "properties": {"valence offset": {"bar": "missed, with a mean error in a change of 0.92 eV, against a bar of 0.35 and 1.76 for predicting no change", "least_change_taken_as_resolved": "0.95 eV"}, "conduction offset": {"bar": "missed, with a mean error in a change of 0.70 eV, against a bar of 0.35 and 1.42 for predicting no change", "least_change_taken_as_resolved": "0.95 eV"}}}, "known_limit": "Our DFT code often warns that a k-mesh, which is shifted off Γ, lacks the crystal's symmetry. For 107 bulk crystals with that warning, the HSE06 gaps were within 0.1 eV of VASP's. Its effect on the slabs is untested.", "warnings": ["Nothing tests how far the two crystals would react in time, or whether this interface could be grown. Other faces, endings or oxygen contents can give very different values."], "caution": "Some of these results are doubtful; see the notes after them.", "substrate": {"formula": "InSb", "space_group": "F-43m", "lattice_lengths_A": [6.528, 6.528, 6.528], "face": "(100)", "cells_in_the_ending": 2, "outer_planes_before_relaxing": "Sb, In₂ at 1.6 Å", "on_the_relaxed_bare_face": "each element's outermost atom lies at a depth of 0.0 Å for Sb and 1.2 Å for In", "hse06_gap_eV": 0.06, "r2scan_rvv10_gap_without_spin_orbit_coupling_eV": 0.09, "spin_orbit_coupling_included": true, "bare_ionisation_energy_eV": null, "bare_electron_affinity_eV": null}, "film": {"formula": "FeSe2", "space_group": "Pnnm", "lattice_lengths_A": [4.77, 5.745, 3.572], "face": "(010)", "cells_in_the_ending": 1, "outer_planes_before_relaxing": "Se, Fe at 0.8 Å, Se at 1.5 Å, Se at 2.9 Å", "on_the_relaxed_bare_face": "each element's outermost atom lies at a depth of 0.0 Å for Se and 1.0 Å for Fe", "note": "The lattice lengths are the unstrained crystal's, and the bare levels the strained film's.", "hse06_gap_eV": 1.55, "r2scan_rvv10_gap_without_spin_orbit_coupling_eV": 0.79, "spin_orbit_coupling_included": true, "bare_ionisation_energy_eV": 5.66, "bare_electron_affinity_eV": 4.11}, "fit": "8 cells of FeSe₂(010) on 6 of InSb(100), with [100] along [01-1], in 127.8 Å² and 276 atoms; the film is strained by −3.1% and −3.2% in the plane and +1.1% along its normal", "values": {"valence_offset_eV": -0.64, "conduction_offset_eV": 0.85, "work_of_separation_J_per_m2": null, "shortest_distance_across_A": 2.5, "interface_dipole_eV": null, "alignment": "straddling (type I), with the lower conduction edge in InSb and the higher valence edge in InSb"}, "standard_errors": {"valence_offset_eV": 0.2, "conduction_offset_eV": 0.2, "interface_dipole_eV": null}, "definitions": {"valence_offset_eV": "The film's valence edge less the substrate's.", "conduction_offset_eV": "The film's conduction edge less the substrate's.", "work_of_separation_J_per_m2": "The energy to part the interface into two relaxed slabs, with the film still strained.", "shortest_distance_across_A": "The shortest distance between an atom of the substrate and one of the film.", "interface_dipole_eV": "How far joining raises the film's levels against the substrate's, from where a common vacuum level puts them.", "standard_errors": "Rough allowances for tied endings, a field in a slab, charge in r²SCAN's bands or a semimetal's gap on the k-mesh. They aren't statistical, and leave out the method's own error."}, "search": ["InSb(100) is made neutral by a partly filled outer plane, and ends, before relaxing and in 2 cells of its face, in Sb, In₂ at 1.6 Å", "FeSe₂ ends, before relaxing and in one cell of its face, in Se, Fe at 0.8 Å, Se at 1.5 Å, Se at 2.9 Å"], "other_endings": null, "bonding": "shortest distance across 2.50 Å (Fe–Sb, the film's atom first); contacts within 1.17 times their covalent radii and 0.7 Å of both atoms' shortest: Fe–Sb 2.3 per nm² at 2.50–2.63 Å, Fe–In 3.1 per nm² at 2.65–2.73 Å, Se–In 1.6 per nm² at 2.75 Å, Se–Sb 0.8 per nm² at 3.02 Å", "structure": {"cell_A": [[0.0, 9.231, 0.0], [-13.847, -4.616, 0.0], [0.0, 0.0, 60.48]], "symbols": "Sb In In Sb Sb In In Sb Sb In In Sb Sb In In Sb Sb In In Sb Sb In In Sb Sb In In Sb Sb In In Sb Sb In In Sb Sb In In Sb Sb In In Sb Sb In In Sb Sb In In Sb Sb In In Sb Sb In In Sb Sb In In Sb Sb In In Sb Sb In In Sb Sb In In Sb Sb In In Sb Sb In In Sb Se Fe Se Se Fe Se Se Fe Se Se Fe Se Se Fe Se Se Fe Se Se Fe Se Se Fe Se Se Fe Se Se Fe Se Se Fe Se Se Fe Se Se Fe Se Se Fe Se Se Fe Se Se Fe Se Se Fe Se Se Fe Se Se Fe Se Se Fe Se Se Fe Se Se Fe Se Se Fe Se Se Fe Se Se Fe Se Se Fe Se Se Fe Se Se Fe Se Se Fe Se Se Fe Se Se Fe Se Se Fe Se Se Fe Se Se Fe Se Se Fe Se Se Fe Se Se Fe Se Se Fe Se Se Fe Se Se Fe Se Se Fe Se Se Fe Se Se Fe Se Se Fe Se Se Fe Se Se Fe Se Se Fe Se Se Fe Se Se Fe Se Se Fe Se Se Fe Se Se Fe Se Se Fe Se Se Fe Se Se Fe Se Se Fe Se Se Fe Se Se Fe Se Se Fe Se Se Fe Se Se Fe Se Se Fe Se Se Fe Se Se Fe Se", "substrate_atoms": 84, "positions_from_the_learned_potential_A": [[-9.23, 2.3, 7.45], [-9.23, 0.55, 9.56], [-9.23, 4.05, 9.56], [-6.92, 4.62, 11.09], [-11.53, 4.62, 11.09], [-11.52, -2.3, 12.75], [-11.56, 2.31, 12.75], [-9.23, 2.31, 14.37], [-9.23, -2.31, 14.37], [-9.23, 0.0, 16.0], [-9.23, 4.62, 16.0], [-6.92, 4.62, 17.63], [-11.54, 4.62, 17.63], [-6.92, 2.31, 19.27], [-11.54, 2.31, 19.27], [-9.23, 2.31, 20.9], [-9.23, -2.31, 20.9], [-9.23, 0.0, 22.53], [-9.23, 4.62, 22.53], [-6.92, 4.62, 24.16], [-11.54, 4.62, 24.16], [-7.08, 2.33, 25.78], [-7.0, -2.29, 25.77], [-9.29, 2.52, 27.52], [-9.18, -2.09, 27.51], [-9.05, 0.25, 29.28], [-9.37, 4.86, 29.28], [-12.37, -4.11, 29.4], [-13.84, -2.31, 7.45], [-13.84, -4.06, 9.56], [-13.84, -0.57, 9.56], [-11.54, 0.0, 11.09], [-2.3, 4.62, 11.09], [-2.29, 6.93, 12.75], [-2.33, 2.31, 12.75], [-13.85, -2.31, 14.37], [-13.85, 2.31, 14.37], [-0.0, 0.0, 16.0], [0.0, 4.62, 16.0], [-11.54, 0.0, 17.63], [-2.31, 4.62, 17.63], [-11.54, -2.31, 19.27], [-2.31, 2.31, 19.27], [-0.0, 2.31, 20.9], [0.0, 6.92, 20.9], [-0.0, 0.0, 22.53], [0.0, 4.62, 22.53], [-11.54, -0.0, 24.16], [-2.31, 4.62, 24.16], [-11.38, -2.29, 25.78], [-11.48, 2.33, 25.78], [-13.53, -2.16, 27.6], [-0.03, 6.42, 27.19], [-0.9, 8.55, 28.75], [-13.06, 0.08, 29.43], [-2.3, 4.76, 29.61], [-4.61, 6.92, 7.45], [-4.61, 5.17, 9.56], [-4.61, -0.57, 9.56], [-2.3, 0.0, 11.09], [-6.92, 0.0, 11.09], [-6.9, 2.31, 12.75], [-6.94, -2.3, 12.75], [-4.62, 6.92, 14.37], [-4.62, 2.31, 14.37], [-4.62, 4.62, 16.0], [-4.62, -0.0, 16.0], [-2.31, 0.0, 17.63], [-6.92, -0.0, 17.63], [-2.31, 6.92, 19.27], [-6.92, -2.31, 19.27], [-4.62, 6.92, 20.9], [-4.62, 2.31, 20.9], [-4.62, 4.62, 22.53], [-4.62, -0.0, 22.53], [-2.31, -0.0, 24.16], [-6.92, 0.0, 24.16], [-2.32, 6.88, 25.66], [-2.31, 2.32, 26.03], [-4.62, 6.47, 27.19], [-4.93, 2.46, 27.6], [-5.36, 4.71, 29.42], [-3.66, -0.66, 28.76], [-6.05, 0.5, 29.4], [-12.66, 4.84, 53.03], [-0.55, 8.19, 52.06], [-12.66, 2.16, 51.46], [-0.55, -0.14, 50.04], [-12.66, 1.18, 49.26], [-0.55, 7.14, 48.5], [-12.66, 4.82, 47.14], [-0.55, 8.11, 46.37], [-12.66, 2.16, 45.6], [-0.54, -0.15, 44.23], [-12.66, 1.18, 43.46], [-0.54, 7.13, 42.69], [-12.66, 4.82, 41.33], [-0.55, 8.11, 40.56], [-12.66, 2.16, 39.79], [-0.54, -0.15, 38.43], [-12.66, 1.18, 37.65], [-0.54, 7.13, 36.89], [-12.65, 4.83, 35.52], [-0.54, 8.1, 34.77], [-12.66, 2.15, 33.97], [-0.52, -0.15, 32.61], [-12.67, 1.18, 31.86], [-0.57, 7.11, 31.11], [-12.66, 0.23, 53.03], [-0.55, 3.58, 52.06], [-12.66, -2.46, 51.46], [-0.55, 4.48, 50.04], [-12.66, -3.44, 49.26], [-0.55, 2.52, 48.5], [-12.66, 0.21, 47.14], [-0.55, 3.49, 46.37], [-12.66, -2.46, 45.6], [-0.54, 4.46, 44.23], [-12.66, -3.43, 43.46], [-0.54, 2.52, 42.69], [-12.66, 0.21, 41.33], [-0.55, 3.49, 40.56], [-12.66, -2.46, 39.79], [-0.54, 4.46, 38.43], [-12.66, -3.43, 37.65], [-0.54, 2.52, 36.89], [-12.65, 0.21, 35.52], [-0.54, 3.49, 34.78], [-12.65, -2.46, 33.98], [-0.54, 4.45, 32.63], [-12.64, -3.38, 31.86], [-0.61, 2.47, 31.09], [-2.28, 0.23, 53.03], [-4.01, -1.04, 52.06], [-2.28, 6.77, 51.46], [-4.01, -0.14, 50.04], [-2.28, 5.79, 49.26], [-4.01, 7.14, 48.5], [-2.28, 0.21, 47.14], [-4.01, -1.13, 46.37], [-2.28, 6.77, 45.6], [-4.01, -0.15, 44.23], [-2.28, 5.8, 43.46], [-4.01, 7.13, 42.69], [-2.28, 0.21, 41.33], [-4.01, -1.13, 40.56], [-2.28, 6.77, 39.79], [-4.01, -0.15, 38.43], [-2.28, 5.8, 37.65], [-4.01, 7.13, 36.89], [-2.28, 0.2, 35.54], [-4.02, -1.13, 34.77], [-2.28, 6.77, 34.01], [-4.03, -0.15, 32.61], [-2.28, 5.78, 31.91], [-3.98, 7.1, 31.11], [-2.28, 4.84, 53.03], [-4.01, 3.58, 52.06], [-2.28, 2.16, 51.46], [-4.01, 4.48, 50.04], [-2.28, 1.18, 49.26], [-4.01, 2.52, 48.5], [-2.28, 4.82, 47.14], [-4.01, 3.49, 46.37], [-2.28, 2.16, 45.6], [-4.01, 4.46, 44.23], [-2.28, 1.18, 43.46], [-4.01, 2.52, 42.69], [-2.28, 4.82, 41.33], [-4.01, 3.49, 40.56], [-2.28, 2.16, 39.79], [-4.01, 4.46, 38.43], [-2.28, 1.18, 37.65], [-4.01, 2.52, 36.89], [-2.28, 4.83, 35.54], [-4.02, 3.49, 34.78], [-2.28, 2.16, 34.03], [-4.01, 4.45, 32.63], [-2.28, 1.21, 32.01], [-3.94, 2.48, 31.09], [-5.74, 0.23, 53.03], [-7.47, -1.04, 52.06], [-5.74, 6.77, 51.46], [-7.47, -0.14, 50.04], [-5.74, 5.79, 49.26], [-7.47, -2.1, 48.5], [-5.74, 0.21, 47.14], [-7.47, -1.13, 46.37], [-5.74, 6.77, 45.6], [-7.47, -0.15, 44.23], [-5.74, 5.8, 43.46], [-7.47, -2.1, 42.69], [-5.74, 0.21, 41.33], [-7.47, -1.13, 40.56], [-5.74, 6.77, 39.79], [-7.47, -0.15, 38.43], [-5.74, 5.8, 37.65], [-7.47, -2.1, 36.89], [-5.75, 0.21, 35.52], [-7.47, -1.13, 34.74], [-5.75, 6.76, 33.97], [-7.47, -0.18, 32.53], [-5.73, 5.8, 31.86], [-7.46, -2.17, 30.98], [-5.74, 4.84, 53.03], [-7.47, 3.58, 52.06], [-5.74, 2.16, 51.46], [-7.47, 4.48, 50.04], [-5.74, 1.18, 49.26], [-7.47, 2.52, 48.5], [-5.74, 4.82, 47.14], [-7.47, 3.49, 46.37], [-5.74, 2.16, 45.6], [-7.47, 4.46, 44.23], [-5.74, 1.18, 43.46], [-7.47, 2.52, 42.69], [-5.74, 4.82, 41.33], [-7.47, 3.49, 40.56], [-5.74, 2.16, 39.79], [-7.47, 4.46, 38.43], [-5.74, 1.18, 37.65], [-7.47, 2.52, 36.89], [-5.75, 4.83, 35.52], [-7.48, 3.49, 34.76], [-5.75, 2.16, 33.98], [-7.49, 4.47, 32.58], [-5.76, 1.24, 31.86], [-7.5, 2.57, 31.03], [-9.2, 0.23, 53.03], [-10.93, -1.04, 52.06], [-9.2, -2.46, 51.46], [-10.93, -0.14, 50.04], [-9.2, 5.79, 49.26], [-10.93, -2.1, 48.5], [-9.2, 0.21, 47.14], [-10.93, -1.13, 46.37], [-9.2, -2.46, 45.6], [-10.93, -0.15, 44.23], [-9.2, 5.8, 43.46], [-10.93, -2.1, 42.69], [-9.2, 0.21, 41.33], [-10.93, -1.13, 40.56], [-9.2, -2.46, 39.79], [-10.93, -0.15, 38.43], [-9.2, 5.8, 37.65], [-10.93, -2.1, 36.89], [-9.2, 0.21, 35.51], [-10.92, -1.12, 34.76], [-9.21, -2.46, 33.95], [-10.92, -0.15, 32.58], [-9.21, 5.81, 31.85], [-10.91, -2.04, 31.03], [-9.2, 4.84, 53.03], [-10.93, 3.58, 52.06], [-9.2, 2.16, 51.46], [-10.93, 4.48, 50.04], [-9.2, 1.18, 49.26], [-10.93, 2.52, 48.5], [-9.2, 4.82, 47.14], [-10.93, 3.49, 46.37], [-9.2, 2.16, 45.6], [-10.93, 4.46, 44.23], [-9.2, 1.18, 43.46], [-10.93, 2.52, 42.69], [-9.2, 4.82, 41.33], [-10.93, 3.49, 40.56], [-9.2, 2.16, 39.79], [-10.93, 4.46, 38.43], [-9.2, 1.18, 37.65], [-10.93, 2.52, 36.89], [-9.21, 4.83, 35.51], [-10.93, 3.48, 34.74], [-9.2, 2.15, 33.95], [-10.93, 4.43, 32.53], [-9.2, 1.2, 31.85], [-10.95, 2.45, 30.98]], "relaxed_positions_A": [[-9.23, 2.3, 7.45], [-9.23, 0.55, 9.56], [-9.23, 4.05, 9.56], [-6.92, 4.62, 11.09], [-11.53, 4.62, 11.09], [-11.52, -2.3, 12.75], [-11.56, 2.31, 12.75], [-9.23, 2.31, 14.37], [-9.23, -2.31, 14.37], [-9.23, 0.0, 16.0], [-9.23, 4.62, 16.0], [-6.92, 4.62, 17.63], [-11.54, 4.62, 17.63], [-6.92, 2.31, 19.27], [-11.54, 2.31, 19.27], [-9.23, 2.31, 20.9], [-9.23, -2.31, 20.9], [-9.23, 0.0, 22.53], [-9.23, 4.62, 22.53], [-6.92, 4.62, 24.16], [-11.54, 4.62, 24.16], [-7.09, 2.32, 25.78], [-6.96, -2.28, 25.8], [-9.31, 2.54, 27.51], [-9.15, -2.07, 27.52], [-9.09, 0.26, 29.32], [-9.33, 4.88, 29.31], [-12.35, -4.1, 29.36], [-13.84, -2.31, 7.45], [-13.84, -4.06, 9.56], [-13.84, -0.57, 9.56], [-11.54, 0.0, 11.09], [-2.3, 4.62, 11.09], [-2.29, 6.93, 12.75], [-2.33, 2.31, 12.75], [-13.85, -2.31, 14.37], [-13.85, 2.31, 14.37], [0.0, 0.0, 16.0], [0.0, 4.62, 16.0], [-11.54, 0.0, 17.63], [-2.31, 4.62, 17.63], [-11.54, -2.31, 19.27], [-2.31, 2.31, 19.27], [0.0, 2.31, 20.9], [0.0, 6.92, 20.9], [0.0, 0.0, 22.53], [0.0, 4.62, 22.53], [-11.54, 0.0, 24.16], [-2.31, 4.62, 24.16], [-11.36, -2.29, 25.78], [-11.52, 2.33, 25.81], [-13.51, -2.1, 27.6], [-0.06, 6.39, 27.23], [-0.9, 8.53, 28.82], [-12.93, 0.07, 29.49], [-2.3, 4.61, 29.69], [-4.61, 6.92, 7.45], [-4.61, 5.17, 9.56], [-4.61, -0.57, 9.56], [-2.3, 0.0, 11.09], [-6.92, 0.0, 11.09], [-6.9, 2.31, 12.75], [-6.94, -2.3, 12.75], [-4.62, 6.92, 14.37], [-4.62, 2.31, 14.37], [-4.62, 4.62, 16.0], [-4.62, 0.0, 16.0], [-2.31, 0.0, 17.63], [-6.92, 0.0, 17.63], [-2.31, 6.92, 19.27], [-6.92, -2.31, 19.27], [-4.62, 6.92, 20.9], [-4.62, 2.31, 20.9], [-4.62, 4.62, 22.53], [-4.62, 0.0, 22.53], [-2.31, 0.0, 24.16], [-6.92, 0.0, 24.16], [-2.32, 6.89, 25.67], [-2.3, 2.33, 26.04], [-4.58, 6.48, 27.25], [-4.94, 2.53, 27.59], [-5.48, 4.73, 29.47], [-3.64, -0.64, 28.85], [-6.07, 0.51, 29.36], [-12.66, 4.83, 53.04], [-0.55, 8.18, 52.07], [-12.67, 2.14, 51.47], [-0.55, -0.15, 50.06], [-12.67, 1.16, 49.28], [-0.55, 7.12, 48.51], [-12.66, 4.81, 47.15], [-0.55, 8.09, 46.38], [-12.66, 2.14, 45.61], [-0.55, -0.17, 44.25], [-12.66, 1.17, 43.48], [-0.55, 7.12, 42.71], [-12.66, 4.81, 41.34], [-0.55, 8.09, 40.57], [-12.66, 2.14, 39.8], [-0.55, -0.17, 38.44], [-12.66, 1.17, 37.67], [-0.55, 7.12, 36.9], [-12.65, 4.81, 35.53], [-0.54, 8.09, 34.78], [-12.66, 2.14, 34.0], [-0.51, -0.17, 32.64], [-12.67, 1.16, 31.9], [-0.57, 7.07, 31.12], [-12.66, 0.21, 53.04], [-0.55, 3.56, 52.07], [-12.67, -2.47, 51.47], [-0.55, 4.46, 50.06], [-12.67, -3.46, 49.28], [-0.55, 2.5, 48.51], [-12.66, 0.19, 47.15], [-0.55, 3.47, 46.38], [-12.66, -2.47, 45.61], [-0.55, 4.45, 44.25], [-12.66, -3.45, 43.48], [-0.55, 2.5, 42.71], [-12.66, 0.19, 41.34], [-0.55, 3.47, 40.57], [-12.66, -2.47, 39.8], [-0.55, 4.45, 38.44], [-12.66, -3.45, 37.67], [-0.55, 2.5, 36.9], [-12.66, 0.2, 35.54], [-0.54, 3.47, 34.79], [-12.64, -2.47, 33.99], [-0.55, 4.43, 32.66], [-12.62, -3.39, 31.88], [-0.6, 2.45, 31.14], [-2.28, 0.21, 53.04], [-4.01, -1.05, 52.07], [-2.28, 6.76, 51.47], [-4.01, -0.15, 50.06], [-2.28, 5.78, 49.28], [-4.01, 7.12, 48.51], [-2.28, 0.19, 47.15], [-4.01, -1.14, 46.38], [-2.28, 6.76, 45.61], [-4.01, -0.17, 44.25], [-2.28, 5.78, 43.48], [-4.01, 7.12, 42.71], [-2.28, 0.19, 41.34], [-4.01, -1.14, 40.57], [-2.28, 6.76, 39.8], [-4.01, -0.17, 38.44], [-2.28, 5.78, 37.67], [-4.01, 7.12, 36.9], [-2.28, 0.19, 35.55], [-4.02, -1.14, 34.78], [-2.28, 6.76, 34.03], [-4.05, -0.17, 32.64], [-2.28, 5.75, 31.91], [-3.98, 7.08, 31.12], [-2.28, 4.83, 53.04], [-4.01, 3.56, 52.07], [-2.28, 2.14, 51.47], [-4.01, 4.46, 50.06], [-2.28, 1.16, 49.28], [-4.01, 2.5, 48.51], [-2.28, 4.81, 47.15], [-4.01, 3.47, 46.38], [-2.28, 2.14, 45.61], [-4.01, 4.45, 44.25], [-2.28, 1.17, 43.48], [-4.01, 2.5, 42.71], [-2.28, 4.81, 41.34], [-4.01, 3.47, 40.57], [-2.28, 2.14, 39.8], [-4.01, 4.45, 38.44], [-2.28, 1.17, 37.67], [-4.01, 2.5, 36.9], [-2.28, 4.81, 35.55], [-4.02, 3.47, 34.79], [-2.28, 2.14, 34.03], [-4.01, 4.43, 32.66], [-2.28, 1.14, 31.99], [-3.95, 2.46, 31.13], [-5.74, 0.21, 53.04], [-7.47, -1.05, 52.07], [-5.74, 6.76, 51.47], [-7.47, -0.15, 50.06], [-5.74, 5.78, 49.28], [-7.47, -2.11, 48.51], [-5.74, 0.19, 47.15], [-7.47, -1.14, 46.38], [-5.74, 6.76, 45.61], [-7.47, -0.17, 44.25], [-5.74, 5.78, 43.48], [-7.47, -2.12, 42.71], [-5.74, 0.19, 41.34], [-7.47, -1.14, 40.57], [-5.74, 6.76, 39.8], [-7.47, -0.17, 38.44], [-5.74, 5.78, 37.67], [-7.47, -2.12, 36.9], [-5.75, 0.2, 35.53], [-7.47, -1.15, 34.76], [-5.75, 6.76, 34.0], [-7.47, -0.21, 32.57], [-5.73, 5.78, 31.9], [-7.46, -2.19, 31.02], [-5.74, 4.83, 53.04], [-7.47, 3.56, 52.07], [-5.74, 2.14, 51.47], [-7.47, 4.46, 50.06], [-5.74, 1.16, 49.28], [-7.47, 2.5, 48.51], [-5.74, 4.81, 47.15], [-7.47, 3.47, 46.38], [-5.74, 2.14, 45.61], [-7.47, 4.45, 44.25], [-5.74, 1.17, 43.48], [-7.47, 2.5, 42.71], [-5.74, 4.81, 41.34], [-7.47, 3.47, 40.57], [-5.74, 2.14, 39.8], [-7.47, 4.45, 38.44], [-5.74, 1.17, 37.67], [-7.47, 2.5, 36.9], [-5.75, 4.81, 35.54], [-7.47, 3.48, 34.78], [-5.76, 2.15, 33.99], [-7.49, 4.47, 32.62], [-5.77, 1.23, 31.87], [-7.49, 2.57, 31.05], [-9.2, 0.21, 53.04], [-10.94, -1.05, 52.07], [-9.2, -2.47, 51.47], [-10.93, -0.15, 50.06], [-9.2, 5.78, 49.28], [-10.94, -2.11, 48.51], [-9.2, 0.19, 47.15], [-10.93, -1.14, 46.38], [-9.2, -2.47, 45.61], [-10.93, -0.17, 44.25], [-9.2, 5.78, 43.48], [-10.93, -2.12, 42.71], [-9.2, 0.19, 41.34], [-10.93, -1.14, 40.57], [-9.2, -2.47, 39.8], [-10.93, -0.17, 38.44], [-9.2, 5.78, 37.67], [-10.93, -2.12, 36.9], [-9.2, 0.2, 35.52], [-10.93, -1.13, 34.78], [-9.22, -2.47, 33.98], [-10.92, -0.15, 32.62], [-9.24, 5.8, 31.88], [-10.92, -2.04, 31.05], [-9.2, 4.83, 53.04], [-10.94, 3.56, 52.07], [-9.2, 2.14, 51.47], [-10.93, 4.46, 50.06], [-9.2, 1.16, 49.28], [-10.94, 2.5, 48.51], [-9.2, 4.81, 47.15], [-10.93, 3.47, 46.38], [-9.2, 2.14, 45.61], [-10.93, 4.45, 44.25], [-9.2, 1.17, 43.48], [-10.93, 2.5, 42.71], [-9.2, 4.81, 41.34], [-10.93, 3.47, 40.57], [-9.2, 2.14, 39.8], [-10.93, 4.45, 38.44], [-9.2, 1.17, 37.67], [-10.93, 2.5, 36.9], [-9.21, 4.82, 35.52], [-10.93, 3.47, 34.76], [-9.19, 2.15, 33.98], [-10.94, 4.4, 32.57], [-9.17, 1.19, 31.88], [-10.94, 2.43, 31.02]], "largest_force_eV_per_A": 0.075}, "notes_on_the_results": {"warnings": ["The slab of InSb carries a field, by which its levels are put 0.35 eV higher at the interface than in its middle. The values are less sure for that.", "InSb's bare levels, and so the dipole, are those of its partly filled plane, and may be far from a real surface's. So may the line-up, where the crystals hardly bond.", "Spin–orbit coupling may close or invert InSb's gap, so its edges may be out by a few tenths of an eV.", "Alone, the slab of FeSe₂ has states deep in its gap, as a face that isn't fully reconstructed does. Its bare levels, the dipole and the work may therefore be far from a real surface's, and so may the line-up where the crystals hardly bond.", "In r²SCAN's narrower gaps the two crystals' bands overlap, so charge that passes between them may make the offsets too small.", "The joined cell has rearranged, moving an atom of Sb in InSb by 1.7 Å, and another search could end elsewhere.", "Alone, the slab of InSb has rearranged, moving an atom of In by 2.7 Å. Its bare levels are that slab's, and the work is measured against it.", "The method joins the film to the table's slab again only where under 0.5 J/m² of work is left, so this joined cell is the search's own, and may not be the lowest. A lower one would have a higher work, and could have another line-up and dipole.", "The comparison with measurements had each search's own bare slabs and joined cell, so it doesn't test a work that is found this way.", "The comparison with measurements had no search of the whole zone, and took every spin–orbit shift from r²SCAN, so it doesn't test how the edges of InSb and FeSe₂ are found here."], "why_null": "Values of bare_ionisation_energy_eV, bare_electron_affinity_eV, work_of_separation_J_per_m2, interface_dipole_eV and other_endings that aren't known to be sound are left out."}, "run_times": ["structure search with the learned potential PET-MAD and D3 (276 atoms): 697 s on 16 vCPUs (AMD EPYC).", "r²SCAN+rVV10 potentials and edges of a bulk crystal in our DFT code, 2 runs (2 to 6 atoms): 5 to 6 s each on 16 vCPUs (AMD EPYC).", "HSE06 band edges of a bulk crystal in our DFT code, 2 runs (2 to 6 atoms): 6 to 12 s each on 16 vCPUs (AMD EPYC).", "r²SCAN+rVV10 relaxation of a slab in our DFT code, 2 runs (276 atoms): 1,266 to 2,046 s each on 60 vCPUs (Intel Xeon).", "r²SCAN+rVV10 single point of a slab in our DFT code, 2 runs (276 atoms): 440 to 1,051 s each on 60 vCPUs (Intel Xeon).", "r²SCAN+rVV10 relaxation of a slab in our DFT code, 3 runs (84 to 192 atoms): 250 to 431 s each on 16 vCPUs (Intel Xeon).", "r²SCAN+rVV10 single point of a slab in our DFT code, 3 runs (84 to 192 atoms): 166 to 261 s each on 16 vCPUs (Intel Xeon).", "r²SCAN+rVV10 relaxation of a slab in our DFT code, with no result as it stopped with an error, 4 runs: 719 to 890 s each on 16 vCPUs (Intel Xeon).", "r²SCAN+rVV10 single point of the table's slab in our DFT code (84 atoms): 158 s on 16 vCPUs (Intel Xeon).", "HSE06 band edges of InSb, at listed points and over the zone, in our DFT code (2 atoms): 8 s on 16 vCPUs (AMD EPYC).", "HSE06 band edges of InSb over the zone, without and with spin–orbit coupling, each started from r²SCAN, in our DFT code (2 atoms): 74 s on 16 vCPUs (Intel Xeon).", "HSE06 band edges of FeSe₂, at listed points and over the zone, in our DFT code (6 atoms): 11 s on 16 vCPUs (AMD EPYC)."]}